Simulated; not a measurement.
{"series": "The (110) films of Ir (fcc), with Cl on the upper face", "what_changes": "the thickness", "about": "These values are gathered from the members' own records, and the series may have further members that aren't given here. A pair of members is compared in the methods that have both. The methods disagree on it if two put it in opposite orders, each by more than any stated margin, and it's otherwise too close to tell if one is within that margin. Signs are counted likewise. A percentage is null where the mean size is within the margin. Agreement between methods doesn't show that they're right.", "quantities": [{"quantity": "the ballistic conductance per area along [1-10], in 1/(fΩ m²)", "methods_and_checks": ["Plane-wave DFT in VASP, for perfect, free-standing cuts through the crystal, relaxed in r²SCAN, and scaled to each other method's lattice. The cover has one atom in each repeat of the bare film, or 9.5 per nm². It's perfectly ordered, so it changes the bands but scatters nothing. Its atoms lie 2.7 Å apart, in rows that are 3.9 Å apart and run at 0° to [1-10] and 90° to [001]. PBEsol+SOC has spin–orbit coupling. Sizes are nominal. The ballistic conductance counts the open channels at 300 K, and isn't a resistivity. It hasn't been checked against measurements."], "members": [{"member": "0.68 nm, of Ir5Cl", "note": "It has moments in r²SCAN, unlike the bulk in these runs. r²SCAN tends to overestimate a metal's moments, so they may be too large or spurious. The methods differ by over half on the largest moment, which is part of their spread. Cl atoms this close in their rows probably repel one another, so they bind more weakly than in a sparser cover, and their overlap may be much of the change in conductance.", "r²SCAN": 1.34, "PBEsol": 1.64, "RPBE": 1.6, "PBEsol+SOC": 1.4}, {"member": "1.09 nm, of Ir8Cl", "note": "It has moments in r²SCAN, unlike the bulk in these runs. r²SCAN tends to overestimate a metal's moments, so they may be too large or spurious. The methods differ by over half on the largest moment, which is part of their spread. Cl atoms this close in their rows probably repel one another, so they bind more weakly than in a sparser cover, and their overlap may be much of the change in conductance. Of the bare film. A start with moments didn't settle or gave no result, so a lower magnetic state may be missed.", "r²SCAN": 1.37, "PBEsol": 1.51, "RPBE": 1.46, "PBEsol+SOC": 1.35}], "agreement": {"margin": 0.06, "all methods": {"on_each_member's_sign": {"agree": 2, "disagree": 0}, "on_each_pair's_order": {"agree": 0, "disagree": 0, "too_close_to_tell": 1}}, "PBEsol against r²SCAN": {"on_each_member's_sign": {"agree": 2, "disagree": 0}, "on_each_pair's_order": {"agree": 0, "disagree": 0, "too_close_to_tell": 1}, "mean_difference": 0.22, "mean_absolute_difference_as_percent_of_the_mean_size": 16.2, "mean_absolute_difference_in_changes_between_members_as_percent_of_their_mean_size": null}, "RPBE against r²SCAN": {"on_each_member's_sign": {"agree": 2, "disagree": 0}, "on_each_pair's_order": {"agree": 0, "disagree": 0, "too_close_to_tell": 1}, "mean_difference": 0.175, "mean_absolute_difference_as_percent_of_the_mean_size": 12.9, "mean_absolute_difference_in_changes_between_members_as_percent_of_their_mean_size": null}, "PBEsol+SOC against r²SCAN": {"on_each_member's_sign": {"agree": 2, "disagree": 0}, "on_each_pair's_order": {"agree": 0, "disagree": 0, "too_close_to_tell": 1}, "mean_difference": 0.02, "mean_absolute_difference_as_percent_of_the_mean_size": 3.0, "mean_absolute_difference_in_changes_between_members_as_percent_of_their_mean_size": null}}}, {"quantity": "the ballistic conductance per area along [001], in 1/(fΩ m²)", "methods_and_checks": ["Plane-wave DFT in VASP, for perfect, free-standing cuts through the crystal, relaxed in r²SCAN, and scaled to each other method's lattice. The cover has one atom in each repeat of the bare film, or 9.5 per nm². It's perfectly ordered, so it changes the bands but scatters nothing. Its atoms lie 2.7 Å apart, in rows that are 3.9 Å apart and run at 0° to [1-10] and 90° to [001]. PBEsol+SOC has spin–orbit coupling. Sizes are nominal. The ballistic conductance counts the open channels at 300 K, and isn't a resistivity. It hasn't been checked against measurements."], "members": [{"member": "0.68 nm, of Ir5Cl", "note": "It has moments in r²SCAN, unlike the bulk in these runs. r²SCAN tends to overestimate a metal's moments, so they may be too large or spurious. The methods differ by over half on the largest moment, which is part of their spread. Cl atoms this close in their rows probably repel one another, so they bind more weakly than in a sparser cover, and their overlap may be much of the change in conductance.", "r²SCAN": 0.957, "PBEsol": 1.16, "RPBE": 1.13, "PBEsol+SOC": 1.03}, {"member": "1.09 nm, of Ir8Cl", "note": "It has moments in r²SCAN, unlike the bulk in these runs. r²SCAN tends to overestimate a metal's moments, so they may be too large or spurious. The methods differ by over half on the largest moment, which is part of their spread. Cl atoms this close in their rows probably repel one another, so they bind more weakly than in a sparser cover, and their overlap may be much of the change in conductance. Of the bare film. A start with moments didn't settle or gave no result, so a lower magnetic state may be missed.", "r²SCAN": 0.976, "PBEsol": 1.12, "RPBE": 1.07, "PBEsol+SOC": 0.965}], "agreement": {"margin": 0.06, "all methods": {"on_each_member's_sign": {"agree": 2, "disagree": 0}, "on_each_pair's_order": {"agree": 0, "disagree": 0, "too_close_to_tell": 1}}, "PBEsol against r²SCAN": {"on_each_member's_sign": {"agree": 2, "disagree": 0}, "on_each_pair's_order": {"agree": 0, "disagree": 0, "too_close_to_tell": 1}, "mean_difference": 0.174, "mean_absolute_difference_as_percent_of_the_mean_size": 18.0, "mean_absolute_difference_in_changes_between_members_as_percent_of_their_mean_size": null}, "RPBE against r²SCAN": {"on_each_member's_sign": {"agree": 2, "disagree": 0}, "on_each_pair's_order": {"agree": 0, "disagree": 0, "too_close_to_tell": 1}, "mean_difference": 0.134, "mean_absolute_difference_as_percent_of_the_mean_size": 13.8, "mean_absolute_difference_in_changes_between_members_as_percent_of_their_mean_size": null}, "PBEsol+SOC against r²SCAN": {"on_each_member's_sign": {"agree": 2, "disagree": 0}, "on_each_pair's_order": {"agree": 0, "disagree": 0, "too_close_to_tell": 1}, "mean_difference": 0.031, "mean_absolute_difference_as_percent_of_the_mean_size": 4.3, "mean_absolute_difference_in_changes_between_members_as_percent_of_their_mean_size": null}}}, {"quantity": "the adsorption energy over half a molecule, in eV", "methods_and_checks": ["Plane-wave DFT in VASP, for perfect, free-standing cuts through the crystal, relaxed in r²SCAN, and scaled to each other method's lattice. The cover has one atom in each repeat of the bare film, or 9.5 per nm². It's perfectly ordered, so it changes the bands but scatters nothing. Its atoms lie 2.7 Å apart, in rows that are 3.9 Å apart and run at 0° to [1-10] and 90° to [001]. PBEsol+SOC has spin–orbit coupling. Sizes are nominal. The ballistic conductance counts the open channels at 300 K, and isn't a resistivity. It hasn't been checked against measurements."], "members": [{"member": "0.68 nm, of Ir5Cl", "note": "It has moments in r²SCAN, unlike the bulk in these runs. r²SCAN tends to overestimate a metal's moments, so they may be too large or spurious. The methods differ by over half on the largest moment, which is part of their spread. Cl atoms this close in their rows probably repel one another, so they bind more weakly than in a sparser cover, and their overlap may be much of the change in conductance.", "r²SCAN": -1.59, "PBEsol": -1.65, "RPBE": -1.21}, {"member": "1.09 nm, of Ir8Cl", "note": "It has moments in r²SCAN, unlike the bulk in these runs. r²SCAN tends to overestimate a metal's moments, so they may be too large or spurious. The methods differ by over half on the largest moment, which is part of their spread. Cl atoms this close in their rows probably repel one another, so they bind more weakly than in a sparser cover, and their overlap may be much of the change in conductance. Of the bare film. A start with moments didn't settle or gave no result, so a lower magnetic state may be missed.", "r²SCAN": -1.64, "PBEsol": -1.68, "RPBE": -1.24}], "agreement": {"margin": 0.03, "all methods": {"on_each_member's_sign": {"agree": 2, "disagree": 0}, "on_each_pair's_order": {"agree": 0, "disagree": 0, "too_close_to_tell": 1}}, "PBEsol against r²SCAN": {"on_each_member's_sign": {"agree": 2, "disagree": 0}, "on_each_pair's_order": {"agree": 0, "disagree": 0, "too_close_to_tell": 1}, "mean_difference": -0.05, "mean_absolute_difference_as_percent_of_the_mean_size": 3.1, "mean_absolute_difference_in_changes_between_members_as_percent_of_their_mean_size": 40.0}, "RPBE against r²SCAN": {"on_each_member's_sign": {"agree": 2, "disagree": 0}, "on_each_pair's_order": {"agree": 0, "disagree": 0, "too_close_to_tell": 1}, "mean_difference": 0.39, "mean_absolute_difference_as_percent_of_the_mean_size": 24.1, "mean_absolute_difference_in_changes_between_members_as_percent_of_their_mean_size": 40.0}}}]}